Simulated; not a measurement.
{"reaction": "RuH2(O)F2 + H2 → RuH3(O)F + HF", "what": "Hydrogenolysis in the gas: one H of H2 takes the place of F on Ru, and that leaves with the other.", "about": "One reaction of two uncharged molecules in the gas. The first is a precursor for atomic layer or chemical vapour deposition, a fragment of one or the product of its earlier exchanges, and the other a co-reactant, etchant, by-product or radical that it may meet. Such reactions run where doses overlap, and are only analogues of those on a surface. The reaction was listed by rule, so the same pair may react faster in another way, and its molecules may never have been made. Each is taken as a monomer, though some, such as BH3 and many of Al's, dimerise. Formulas show which atoms are joined, and no multiple bonds.", "method": {"program": "PySCF 2.15.1, in Gaussian basis sets with density fitting. Elements beyond Kr have scalar-relativistic core potentials, and lighter ones no relativity.", "search": "The learned potential OrbMol-v2 searched each molecule's shapes, conformers and spins. It sought the path from random guesses with the bonds half made, and by drawing the free molecules together, and followed each saddle down on both sides. Isomers of one complex are taken to interconvert freely.", "structures": "The lowest few forms of each molecule and the lowest path's saddles were relaxed in ωB97X-D3(BJ), in def2-TZVP with def2-SVP on C and H. So were that path's intermediates, and the reactants' complex and the deepest one where the potential binds them by over 34 kJ/mol, in one whole spin. That functional also gave the harmonic vibrations (by finite differences), the dipoles, the Mayer bond orders and the Hirshfeld charges, whose free atoms are spherical, spin-restricted Hartree–Fock ones.", "energies": "Single points on those structures in def2-TZVPD, with no counterpoise correction. ωB97M-V is the main method, and each molecule has the spin that is lowest in it. Open shells are unrestricted, and so is a singlet saddle, pair's complex or molecule with a partly filled d shell, where ωB97X-D3(BJ) finds that lower. Those states were tested for stability only in that functional, from which the others start. The d⁰ molecules of Cr, Ru and Os were tested too, unless a doubt says otherwise, but are taken as open shells only where all four functionals prefer that by 8 kJ/mol or more, since exact exchange favours it. Other singlet molecules are restricted and untested. r²SCAN has no exact exchange, and usually puts barriers too low. Spin–orbit coupling is left out, but for the levels of free O, OH and halogen atoms, which are from separate first-order PBE0 runs in our DFT code.", "CCSD(T)": "On restricted Hartree–Fock orbitals with a frozen core, in def2-TZVPP, plus MP2's change on going to def2-QZVPP. It isn't extrapolated to a complete basis. Transition metals' outer s and p shells, and the d shells of Ga to Br and In to I, are correlated in these valence bases with no counterpoise correction, which overbinds their saddles and complexes (by up to 26 kJ/mol, or 39%, in a few tests in MP2).", "thermal_terms": "Ideal gases at 1 bar, of rigid rotors with unscaled harmonic vibrations, each in one conformer. The entropy of modes under about 100 cm⁻¹ is damped by Grimme's formula. All the methods share these terms."}, "known_errors": ["Against measurements on small molecules, ωB97M-V missed three of our five marks. Its reaction enthalpies are off by 7 kJ/mol on average (8%) in 27 cases with no transition metal, which passed, and by 20 (24%) in 14 with one, which missed. Its 16 rates of abstraction are off threefold on average, which passed. Its 12 other rates are off twentyfold, and their changes between like cases by 106%, which missed. The worst are its only two of transition metals: Ti(NMe2)4 with NH3 is ten million times too slow, for no known reason, and Fe(CO)4 with H2, which changes spin, 20,000 times too fast. Its 20 activation energies are off by 7 kJ/mol (42%), which missed. In that order CCSD(T), which lacks that Ti case, is off by 6%, 16%, elevenfold, eightfold and 21%. Four more cases have no calculated rate. Nearly all the rates are of silanes and germanes, and none is of Mo, W, Ru, Rh or Ir, nor of an exchange between centres, a silylation, an addition to an oxo or a transfer of O.", "In 47 random cases with a rate, most of them small, a separate search from other random starts gave one over ten times higher in 1 (2%), by 300,000 times, and over ten times lower in 2.", "DFT refines only the potential's lowest saddle for a stage, unless that fails. "], "molecules": {"RuH2(O)F2": {"search": "This form is from a further search, which made its ligands change places. It's 14 kJ/mol under the first search's in ωB97M-V.", "spin": "singlet", "reacting_bonds": ["Ru–F 1.87 Å, order 0.75"], "charges_e": ["Ru +0.75"], "dipole_D": 3.32, "symmetry_number": 1}, "H2": {"spin": "singlet", "reacting_bonds": ["H–H 0.76 Å, order 1.00"], "dipole_D": 0.0, "symmetry_number": 2}, "RuH3(O)F": {"spin": "singlet", "reacting_bonds": ["Ru–H 1.57 Å, order 0.89"], "charges_e": ["Ru +0.62"], "dipole_D": 2.28, "symmetry_number": 1}, "HF": {"spin": "singlet", "reacting_bonds": ["H–F 0.93 Å, order 0.97"], "dipole_D": 1.9, "symmetry_number": 1}}, "reaction_enthalpy_at_298_K_kJ_mol": {"ωB97M-V": -44.5, "PW6B95-D3(BJ)": -38.9, "PBE0-D3(BJ)": -46.5, "r²SCAN-D4": -20.2, "CCSD(T)": -47.8, "range": "27.6 kJ/mol, 70% of their mean size", "signs": "agree"}, "of_which_zero_point_kJ_mol": 11.9, "reaction_entropy_at_298_K_J_mol_K": 23.0, "ωB97M-V_reaction_free_energy_at_1_bar_kJ_mol": {"100 °C": -53.1, "200 °C": -55.0, "300 °C": -56.8, "400 °C": -58.4}, "paths": [{"whole_spin": "singlet", "tries": 192, "path": "The lowest found, which DFT didn't confirm whole, so it has no rate. A lower one may exist.", "stages": [{"no_saddle_in_DFT": "The potential has one between the reactants' complex and the products' complex. DFT converged one from it, but its descents didn't reach those minima.", "electronic_energy_of_the_potentials_saddle_over_the_free_reactants_kJ_mol": {"ωB97M-V": 116.2, "PW6B95-D3(BJ)": 111.1, "PBE0-D3(BJ)": 101.4, "r²SCAN-D4": 97.6, "range": "18.6 kJ/mol, 17% of their mean size", "signs": "agree"}}]}], "doubts": ["Some of these results are doubtful; see the notes after them."], "notes_on_the_results": {"doubts": ["In ωB97X-D3(BJ) RuH2(O)F2 has a singlet form at least 126 kJ/mol lower, in which a new H–O bond has formed, so it may not last.", "In ωB97X-D3(BJ) RuH3(O)F has a triplet form at least 107 kJ/mol lower, in which a new H–O bond has formed and a ligand has left the Ru, so it may not last.", "In DFT a singlet complex of the two, or a descent from their saddle, relaxed to a form with a new H–H bond, which isn't listed. So the pair may lose H2 instead of giving these products."]}, "run_times": ["search over shapes, conformers and spins, with the learned potential OrbMol-v2, 4 runs (2 to 6 atoms): 12 to 29 s each on 4 vCPUs (AMD EPYC, Intel Xeon).", "ωB97X-D3(BJ) relaxations and vibrations, and single points in four functionals, in PySCF, 5 runs (6 atoms): 542 to 2,279 s each on 16 vCPUs (AMD EPYC).", "search for forms with the ligands in other places, with the learned potential OrbMol-v2, 3 runs (6 atoms): 17 to 40 s each on 4 vCPUs (AMD EPYC, Intel Xeon).", "ωB97X-D3(BJ) relaxations and vibrations, and single points in four functionals, in PySCF, 2 runs (2 atoms): 8 to 10 s each on 4 vCPUs (AMD EPYC).", "search for a reaction's path, with the learned potential OrbMol-v2, 2 runs (8 atoms): 154 to 276 s each on 16 vCPUs (AMD EPYC).", "ωB97X-D3(BJ) saddle search and vibrations, and single points in four functionals, in PySCF (8 atoms): 3,012 s on 8 vCPUs (AMD EPYC).", "CCSD(T) in a triple-zeta basis, and MP2 in that and a quadruple-zeta one, in PySCF, 2 runs (6 atoms): 100 to 306 s each on 8 vCPUs (AMD EPYC).", "CCSD(T) in a triple-zeta basis, and MP2 in that and a quadruple-zeta one, in PySCF, 2 runs (2 atoms): 4 s each on 4 vCPUs (AMD EPYC)."]}